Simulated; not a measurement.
{"material": "I4/mmm TiAl₃(112) on P6₃mc BeO(10-10)", "family": "metals on semiconductors and insulators", "design": {"substrate": "BeO", "film": "TiAl3", "fit": 1}, "method": "One abrupt interface between two stoichiometric slabs in vacuum, at 0 K, with the film strained to the substrate. Indices are on the axes of each space group's standard setting. Each crystal was relaxed beforehand in r²SCAN+rVV10 in VASP. The learned potential PET-MAD ranked its faces and endings, and with D3 chose the arrangement, and but for magnetic metals and some other magnets set the film's thinning and inner displacements and each slab's far face, which DFT holds as they are. r²SCAN+rVV10 in our DFT code (PAW, 480 eV, dipole correction) relaxed up to 6 Å on each side of the interface, and the same atoms of each slab alone, for up to three pairs of endings. The values are those of the pair with the highest work of separation less the cost of its two cuts, which is the potential's less what the bare slabs gain in DFT. Band edges are those of the unstrained bulk crystals in HSE06, plus any spin–orbit shift from r²SCAN in VASP, lined up by the atoms' potentials in each slab's middle, and followed to the interface along any field there.", "check_against_measurements": {"summary": "The barriers were compared with published measurements on 249 pairs, whatever face was measured and with a pair's two barriers related by its measured gap, and were 0.45 eV off for electrons and 0.53 for holes (root mean square), with the largest misses on wide gaps. Their differences between two substrates under one metal beat predicting none, though for electrons only narrowly without the gaps of over 5 eV, but those between two metals on one substrate didn't: they were 0.44 eV off against 0.38, though 70% of those measured at 0.2 eV or more had the right sign. The works were compared with those of 62 pairs, mostly from liquid drops on ceramics or glass and then raised by 28% (the median by which the solid metals' calculated surface energies exceed their liquids' measured surface tensions), and were 0.76 J/m² too high on average, most of all on nitrides, SiC and diamond, and their differences were worse than predicting none (1.04 against 0.54 J/m²). The dipole is unchecked. Where two metals' barriers were calculated to differ by 0.65 eV or more, the measured difference was typically a third of that, so a ranking of metals is the calculation's, and may not hold in real contacts. The 25 electron barriers that were calculated at 0.6 eV or less, with 1.5 eV or more for holes, were 0.5 eV too low on average. About a fifth of the library was added after this comparison: most of its magnets, ordered alloys and semimetals, every crystal of over 24 atoms, and those with Pr, Nd or a noble gas. Eleven electron barriers with those metals, seven of them Cr's, were then 0.77 eV off, or 0.43 without Cr on BN, which was 2.2 eV too low. Three more were stopped unfinished.", "properties": {"electron barrier": {"bar": "missed, with an error in a change of substrate of 0.63 eV, against a bar of 0.40 and 1.31 for predicting no change", "least_change_taken_as_resolved": "0.65 eV"}, "hole barrier": {"bar": "missed, with an error in a change of substrate of 0.80 eV, against a bar of 0.40 and 1.71 for predicting no change", "least_change_taken_as_resolved": "0.8 eV"}}, "failed": {"a barrier's change between two metals on one substrate": "an error of 0.44 eV, against a bar of 0.40 and 0.38 for predicting no change", "work of separation": "an error in a change of 1.04 J/m², against a bar of 0.45 and 0.54 for predicting no change"}}, "known_limit": "Against measurements of liquid metals on crystals with a gap, this method's works of separation did worse than predicting no change. They are those of ideal, clean faces, and can be many times the measured ones, above all on diamond, SiC and nitrides.", "warnings": ["Nothing tests how far the two crystals would react in time, or whether this interface could be grown. Other faces, endings or oxygen contents can give very different values."], "substrate": {"formula": "BeO", "space_group": "P6_3mc", "lattice_lengths_A": [2.689, 2.689, 4.366], "face": "(10-10)", "cells_in_the_ending": 1, "outer_planes_before_relaxing": "BeO, BeO at 0.8 Å, BeO at 2.3 Å", "on_the_relaxed_bare_face": "each element's outermost atom lies at a depth of 0.0 Å for O and 0.2 Å for Be", "hse06_gap_eV": 9.59, "r2scan_rvv10_gap_without_spin_orbit_coupling_eV": 8.51, "spin_orbit_coupling_included": false, "bare_ionisation_energy_eV": 8.48, "bare_electron_affinity_eV": -1.11}, "film": {"formula": "TiAl3", "space_group": "I4/mmm", "lattice_lengths_A": [3.816, 3.816, 8.548], "face": "(112)", "cells_in_the_ending": 1, "outer_planes_before_relaxing": "TiAl₃, TiAl₃ at 2.3 Å", "on_the_relaxed_bare_face": "each element's outermost atom lies at a depth of 0.0 Å for Al and 0.2 Å for Ti", "note": "The lattice lengths are the unstrained crystal's, and the bare levels the strained film's.", "bare_work_function_eV": 4.21}, "fit": "3 cells of TiAl₃(112) on 7 of BeO(10-10), with [11-1] along [1-21-3], in 82.2 Å² and 268 atoms; the film is strained by +1.9% and −1.5% in the plane and +0.0% along its normal", "values": {"electron_barrier_eV": 4.71, "hole_barrier_eV": 4.88, "work_of_separation_J_per_m2": 0.74, "shortest_distance_across_A": 1.99, "interface_dipole_eV": 0.62}, "standard_errors": {}, "definitions": {"electron_barrier_eV": "The substrate's conduction edge less the Fermi level.", "hole_barrier_eV": "The Fermi level less the substrate's valence edge.", "work_of_separation_J_per_m2": "The energy to part the interface into two relaxed slabs, with the film still strained.", "shortest_distance_across_A": "The shortest distance between an atom of the substrate and one of the film.", "interface_dipole_eV": "How far joining raises the film's levels against the substrate's, from where a common vacuum level puts them."}, "search": ["the learned potential PET-MAD, with D3's dispersion, relaxed 32 placings, and has a work of separation of 1.10 J/m² for this one", "BeO ends, before relaxing and in one cell of its face, in BeO, BeO at 0.8 Å, BeO at 2.3 Å", "TiAl₃ ends, before relaxing and in one cell of its face, in TiAl₃, TiAl₃ at 2.3 Å"], "other_endings": [], "bonding": "shortest distance across 1.99 Å (Al–O, the film's atom first); contacts within 1.17 times their covalent radii and 0.7 Å of both atoms' shortest: Al–O 3.7 per nm² at 1.99–2.06 Å, Ti–O 2.4 per nm² at 2.32–2.58 Å, Ti–Be 4.9 per nm² at 2.64–2.98 Å", "structure": {"cell_A": [[2.689, 4.366, 0.0], [-13.443, 8.732, 0.0], [0.0, 0.0, 43.2]], "symbols": "Be O Be O Be O Be O Be O Be O Be O Be O Be O Be O Be O Be O Be O Be O Be O Be O Be O Be O Be O Be O Be O Be O Be O Be O Be O Be O Be O Be O Be O Be O Be O Be O Be O Be O Be O Be O Be O Be O Be O Be O Be O Be O Be O Be O Be O Be O Be O Be O Be O Be O Be O Be O Be O Be O Be O Be O Be O Be O Be O Be O Be O Be O Be O Be O Be O Be O Be O Be O Be O Be O Be O Be O Be O Be O Be O Be O Be O Be O Be O Be O Be O Be O Be O Be O Be O Be O Be O Be O Be O Be O Be O Be O Be O Be O Be O Be O Be O Be O Ti Al Al Al Ti Al Al Al Ti Al Al Al Ti Al Al Al Ti Al Al Al Ti Al Al Al Ti Al Al Al Ti Al Al Al Ti Al Al Al Ti Al Al Al Ti Al Al Al Ti Al Al Al Ti Al Al Al Ti Al Al Al Ti Al Al Al Ti Al Al Al Ti Al Al Al Ti Al Al Al", "substrate_atoms": 196, "positions_from_the_learned_potential_A": [[-10.76, 8.59, 7.66], [-10.76, 7.11, 7.43], [-9.41, 10.93, 8.07], [-9.41, 9.27, 8.13], [-12.1, 8.72, 9.76], [-9.41, 11.45, 9.72], [-8.07, 10.93, 10.48], [-8.07, 9.27, 10.48], [-10.75, 8.73, 12.04], [-10.75, 7.08, 12.04], [-9.41, 10.92, 12.81], [-9.41, 9.27, 12.81], [-12.1, 8.73, 14.37], [-9.41, 11.45, 14.37], [-8.07, 10.92, 15.14], [-8.07, 9.27, 15.14], [-10.75, 8.73, 16.69], [-10.75, 7.08, 16.69], [-9.41, 10.92, 17.47], [-9.41, 9.27, 17.47], [-12.1, 8.73, 19.01], [-9.41, 11.45, 19.03], [-10.75, 10.88, 19.76], [-10.76, 9.25, 19.82], [-10.75, 8.73, 21.39], [-10.76, 7.1, 21.37], [-9.38, 10.84, 22.05], [-9.37, 9.26, 22.13], [-8.07, 8.59, 7.66], [-8.07, 7.11, 7.43], [-9.41, 6.56, 8.07], [-6.72, 9.27, 8.13], [-9.41, 8.72, 9.76], [-9.41, 7.09, 9.72], [-8.07, 6.56, 10.48], [-5.38, 9.27, 10.48], [-8.07, 8.73, 12.04], [-8.07, 7.08, 12.04], [-9.41, 6.55, 12.81], [-6.72, 9.27, 12.81], [-9.41, 8.73, 14.37], [-9.41, 7.08, 14.37], [-8.07, 6.55, 15.14], [-5.38, 9.27, 15.14], [-8.07, 8.73, 16.69], [-8.07, 7.08, 16.69], [-9.41, 6.55, 17.47], [-6.72, 9.27, 17.47], [-9.42, 8.73, 19.0], [-9.42, 7.09, 19.03], [-8.07, 10.91, 19.75], [-8.07, 9.27, 19.77], [-8.06, 8.74, 21.3], [-8.06, 7.09, 21.34], [-9.42, 6.51, 22.0], [-6.76, 9.32, 22.05], [-5.38, 4.23, 7.66], [-2.69, 7.11, 7.43], [-4.03, 6.56, 8.07], [-4.04, 4.9, 8.13], [-4.03, 8.72, 9.76], [-4.03, 7.09, 9.72], [-2.69, 6.56, 10.48], [-2.69, 4.9, 10.48], [-5.38, 4.37, 12.04], [-2.69, 7.08, 12.04], [-4.03, 6.55, 12.81], [-4.03, 4.9, 12.81], [-4.03, 8.73, 14.37], [-4.03, 7.08, 14.37], [-2.69, 6.55, 15.14], [-2.69, 4.9, 15.14], [-5.38, 4.37, 16.69], [-2.69, 7.08, 16.69], [-4.03, 6.55, 17.47], [-4.03, 4.9, 17.47], [-6.71, 4.38, 19.01], [-4.02, 7.09, 19.03], [-5.38, 6.56, 19.73], [-5.37, 4.93, 19.8], [-5.33, 4.44, 21.36], [-2.65, 7.16, 21.34], [-4.03, 6.6, 21.9], [-4.02, 5.07, 22.12], [-5.38, 8.59, 7.66], [-5.38, 7.11, 7.43], [-6.72, 6.56, 8.07], [-6.72, 4.9, 8.13], [-6.72, 8.72, 9.76], [-6.72, 7.09, 9.72], [-5.38, 6.56, 10.48], [-5.38, 4.9, 10.48], [-5.38, 8.73, 12.04], [-5.38, 7.08, 12.04], [-6.72, 6.55, 12.81], [-6.72, 4.9, 12.81], [-6.72, 8.73, 14.37], [-6.72, 7.08, 14.37], [-5.38, 6.55, 15.14], [-5.38, 4.9, 15.14], [-5.38, 8.73, 16.69], [-5.38, 7.08, 16.69], [-6.72, 6.55, 17.47], [-6.72, 4.9, 17.47], [-6.72, 8.74, 19.0], [-6.72, 7.1, 19.02], [-8.07, 6.54, 19.74], [-5.37, 9.28, 19.79], [-5.4, 8.78, 21.36], [-5.39, 7.15, 21.32], [-6.71, 6.55, 21.98], [-6.69, 4.97, 22.15], [-2.69, 4.23, 7.66], [-2.69, 2.74, 7.43], [-1.35, 6.56, 8.07], [-1.35, 4.9, 8.13], [-4.03, 4.35, 9.76], [-4.03, 2.72, 9.72], [-2.69, 2.19, 10.48], [-0.0, 4.9, 10.48], [-2.69, 4.37, 12.04], [-2.69, 2.72, 12.04], [-1.34, 6.55, 12.81], [-1.34, 4.9, 12.81], [-4.03, 4.37, 14.37], [-4.03, 2.72, 14.37], [-2.69, 2.18, 15.14], [-0.0, 4.9, 15.14], [-2.69, 4.37, 16.69], [-2.69, 2.72, 16.69], [-1.34, 6.55, 17.47], [-1.34, 4.9, 17.47], [-4.03, 4.38, 19.01], [-4.02, 2.73, 19.03], [-2.67, 6.55, 19.75], [-2.69, 4.91, 19.81], [-2.71, 4.4, 21.38], [-2.69, 2.73, 21.39], [-1.34, 6.52, 22.06], [-1.37, 4.92, 22.13], [-10.76, 12.96, 7.66], [-10.76, 11.48, 7.43], [1.34, 2.2, 8.07], [-12.1, 9.27, 8.13], [1.34, 4.35, 9.76], [1.34, 2.72, 9.72], [-10.76, 10.93, 10.48], [-10.75, 9.27, 10.48], [-10.75, 13.1, 12.04], [-10.75, 11.45, 12.04], [-12.1, 10.92, 12.81], [-12.1, 9.27, 12.81], [1.34, 4.37, 14.37], [1.34, 2.72, 14.37], [-10.75, 10.92, 15.14], [-10.75, 9.27, 15.14], [-10.75, 13.1, 16.69], [-10.75, 11.45, 16.69], [-12.1, 10.92, 17.47], [-12.1, 9.27, 17.47], [1.34, 4.36, 19.01], [1.34, 2.71, 19.04], [0.0, 2.15, 19.76], [-0.0, 0.52, 19.8], [-10.79, 13.05, 21.34], [-10.74, 11.4, 21.36], [-12.08, 10.83, 22.05], [-12.15, 9.24, 22.15], [-0.0, 4.23, 7.66], [-0.0, 2.74, 7.43], [-1.35, 2.2, 8.07], [1.34, 4.9, 8.13], [-1.34, 4.35, 9.76], [-1.35, 2.72, 9.72], [-0.0, 2.19, 10.48], [-0.0, 0.54, 10.48], [-0.0, 4.37, 12.04], [-0.0, 2.72, 12.04], [-1.34, 2.18, 12.81], [1.34, 4.9, 12.81], [-1.34, 4.37, 14.37], [-1.34, 2.72, 14.37], [-0.0, 2.18, 15.14], [-0.0, 0.53, 15.14], [-0.0, 4.37, 16.69], [-0.0, 2.72, 16.69], [-1.34, 2.18, 17.47], [1.34, 4.9, 17.47], [-1.35, 4.37, 19.01], [-1.34, 2.71, 19.05], [-2.69, 2.17, 19.77], [-0.01, 4.9, 19.8], [-0.01, 4.35, 21.35], [0.0, 2.7, 21.39], [-1.32, 2.07, 22.02], [1.32, 4.85, 22.07], [-2.63, 2.88, 35.66], [-4.98, 4.14, 35.77], [-2.44, 5.71, 35.73], [-0.24, 4.32, 35.72], [-4.16, 5.56, 33.49], [-1.9, 4.13, 33.41], [0.55, 5.57, 33.45], [-1.69, 7.01, 33.45], [-1.17, 5.37, 31.18], [-3.41, 6.83, 31.18], [-3.63, 3.92, 31.18], [-1.39, 2.45, 31.18], [-5.33, 3.7, 28.9], [-3.09, 2.25, 28.9], [-0.62, 3.71, 28.89], [-2.87, 5.15, 28.9], [-2.34, 3.54, 26.6], [-4.61, 4.91, 26.69], [-2.14, 6.38, 26.67], [0.11, 4.98, 26.62], [-3.92, 6.05, 24.46], [-1.51, 4.87, 24.09], [-1.74, 1.94, 24.53], [-4.15, 3.25, 24.5], [-11.59, 8.7, 35.66], [-0.5, 1.23, 35.77], [-11.4, 11.53, 35.73], [-9.21, 10.14, 35.72], [0.32, 2.65, 33.49], [-10.86, 9.96, 33.41], [-8.41, 11.39, 33.45], [-10.65, 12.83, 33.45], [-10.13, 11.19, 31.18], [1.07, 3.92, 31.18], [-12.59, 9.74, 31.18], [-10.35, 8.28, 31.18], [-0.85, 0.79, 28.9], [-12.05, 8.07, 28.9], [-9.59, 9.53, 28.89], [-11.83, 10.97, 28.9], [-11.28, 9.34, 26.56], [-0.07, 2.1, 26.66], [-11.07, 12.33, 26.61], [-8.84, 10.76, 26.66], [0.67, 3.39, 24.37], [-10.49, 10.88, 24.45], [-10.73, 7.6, 24.48], [-12.83, 9.34, 24.09], [-7.11, 5.79, 35.66], [-9.46, 7.05, 35.77], [-6.92, 8.62, 35.73], [-4.73, 7.23, 35.72], [-8.64, 8.47, 33.49], [-6.38, 7.04, 33.41], [-3.93, 8.48, 33.45], [-6.17, 9.92, 33.45], [-5.65, 8.28, 31.18], [-7.89, 9.74, 31.18], [-8.11, 6.83, 31.18], [-5.87, 5.36, 31.18], [-9.81, 6.61, 28.9], [-7.57, 5.16, 28.9], [-5.11, 6.62, 28.89], [-7.35, 8.06, 28.9], [-6.83, 6.37, 26.62], [-9.04, 7.89, 26.64], [-6.61, 9.31, 26.64], [-4.35, 7.84, 26.62], [-8.37, 9.11, 24.18], [-6.01, 7.69, 24.46], [-6.38, 4.63, 24.08], [-8.52, 6.26, 24.52]], "relaxed_positions_A": [[-10.76, 8.59, 7.66], [-10.76, 7.11, 7.43], [-9.41, 10.93, 8.07], [-9.41, 9.27, 8.13], [-12.1, 8.72, 9.76], [-9.41, 11.45, 9.72], [-8.07, 10.93, 10.48], [-8.07, 9.27, 10.48], [-10.75, 8.73, 12.04], [-10.75, 7.08, 12.04], [-9.41, 10.92, 12.81], [-9.41, 9.27, 12.81], [-12.1, 8.73, 14.37], [-9.41, 11.45, 14.37], [-8.07, 10.92, 15.14], [-8.07, 9.27, 15.14], [-10.75, 8.73, 16.69], [-10.75, 7.08, 16.69], [-9.41, 10.92, 17.47], [-9.41, 9.27, 17.47], [-12.1, 8.72, 19.03], [-9.41, 11.44, 19.02], [-10.76, 10.89, 19.79], [-10.76, 9.25, 19.82], [-10.76, 8.73, 21.44], [-10.75, 7.09, 21.36], [-9.39, 10.83, 22.06], [-9.36, 9.26, 22.14], [-8.07, 8.59, 7.66], [-8.07, 7.11, 7.43], [-9.41, 6.56, 8.07], [-6.72, 9.27, 8.13], [-9.41, 8.72, 9.76], [-9.41, 7.09, 9.72], [-8.07, 6.56, 10.48], [-5.38, 9.27, 10.48], [-8.07, 8.73, 12.04], [-8.07, 7.08, 12.04], [-9.41, 6.55, 12.81], [-6.72, 9.27, 12.81], [-9.41, 8.73, 14.37], [-9.41, 7.08, 14.37], [-8.07, 6.55, 15.14], [-5.38, 9.27, 15.14], [-8.07, 8.73, 16.69], [-8.07, 7.08, 16.69], [-9.41, 6.55, 17.47], [-6.72, 9.27, 17.47], [-9.42, 8.73, 19.03], [-9.42, 7.08, 19.02], [-8.07, 10.91, 19.78], [-8.08, 9.27, 19.77], [-8.06, 8.73, 21.33], [-8.07, 7.08, 21.32], [-9.41, 6.49, 22.03], [-6.76, 9.3, 22.04], [-5.38, 4.23, 7.66], [-2.69, 7.11, 7.43], [-4.03, 6.56, 8.07], [-4.04, 4.9, 8.13], [-4.03, 8.72, 9.76], [-4.03, 7.09, 9.72], [-2.69, 6.56, 10.48], [-2.69, 4.9, 10.48], [-5.38, 4.37, 12.04], [-2.69, 7.08, 12.04], [-4.03, 6.55, 12.81], [-4.03, 4.9, 12.81], [-4.03, 8.73, 14.37], [-4.03, 7.08, 14.37], [-2.69, 6.55, 15.14], [-2.69, 4.9, 15.14], [-5.38, 4.37, 16.69], [-2.69, 7.08, 16.69], [-4.03, 6.55, 17.47], [-4.03, 4.9, 17.47], [-6.71, 4.38, 19.03], [-4.03, 7.09, 19.02], [-5.38, 6.57, 19.76], [-5.37, 4.93, 19.8], [-5.33, 4.44, 21.4], [-2.66, 7.16, 21.34], [-4.04, 6.61, 21.96], [-4.01, 5.07, 22.12], [-5.38, 8.59, 7.66], [-5.38, 7.11, 7.43], [-6.72, 6.56, 8.07], [-6.72, 4.9, 8.13], [-6.72, 8.72, 9.76], [-6.72, 7.09, 9.72], [-5.38, 6.56, 10.48], [-5.38, 4.9, 10.48], [-5.38, 8.73, 12.04], [-5.38, 7.08, 12.04], [-6.72, 6.55, 12.81], [-6.72, 4.9, 12.81], [-6.72, 8.73, 14.37], [-6.72, 7.08, 14.37], [-5.38, 6.55, 15.14], [-5.38, 4.9, 15.14], [-5.38, 8.73, 16.69], [-5.38, 7.08, 16.69], [-6.72, 6.55, 17.47], [-6.72, 4.9, 17.47], [-6.72, 8.74, 19.02], [-6.72, 7.09, 19.01], [-8.07, 6.55, 19.76], [-5.37, 9.28, 19.79], [-5.4, 8.78, 21.4], [-5.4, 7.14, 21.31], [-6.73, 6.56, 22.03], [-6.69, 4.96, 22.16], [-2.69, 4.23, 7.66], [-2.69, 2.74, 7.43], [-1.35, 6.56, 8.07], [-1.35, 4.9, 8.13], [-4.03, 4.35, 9.76], [-4.03, 2.72, 9.72], [-2.69, 2.19, 10.48], [0.0, 4.9, 10.48], [-2.69, 4.37, 12.04], [-2.69, 2.72, 12.04], [-1.34, 6.55, 12.81], [-1.34, 4.9, 12.81], [-4.03, 4.37, 14.37], [-4.03, 2.72, 14.37], [-2.69, 2.18, 15.14], [0.0, 4.9, 15.14], [-2.69, 4.37, 16.69], [-2.69, 2.72, 16.69], [-1.34, 6.55, 17.47], [-1.34, 4.9, 17.47], [-4.03, 4.38, 19.03], [-4.03, 2.73, 19.02], [-2.68, 6.56, 19.78], [-2.69, 4.91, 19.81], [-2.71, 4.39, 21.42], [-2.7, 2.73, 21.4], [-1.36, 6.51, 22.07], [-1.36, 4.91, 22.14], [-10.76, 12.96, 7.66], [-10.76, 11.48, 7.43], [1.34, 2.2, 8.07], [-12.1, 9.27, 8.13], [1.34, 4.35, 9.76], [1.34, 2.72, 9.72], [-10.76, 10.93, 10.48], [-10.75, 9.27, 10.48], [-10.75, 13.1, 12.04], [-10.75, 11.45, 12.04], [-12.1, 10.92, 12.81], [-12.1, 9.27, 12.81], [1.34, 4.37, 14.37], [1.34, 2.72, 14.37], [-10.75, 10.92, 15.14], [-10.75, 9.27, 15.14], [-10.75, 13.1, 16.69], [-10.75, 11.45, 16.69], [-12.1, 10.92, 17.47], [-12.1, 9.27, 17.47], [1.34, 4.36, 19.03], [1.34, 2.71, 19.03], [0.0, 2.16, 19.8], [0.0, 0.51, 19.79], [-10.79, 13.05, 21.37], [-10.74, 11.39, 21.36], [-12.09, 10.83, 22.13], [-12.15, 9.22, 22.16], [-0.0, 4.23, 7.66], [-0.0, 2.74, 7.43], [-1.35, 2.2, 8.07], [1.34, 4.9, 8.13], [-1.34, 4.35, 9.76], [-1.35, 2.72, 9.72], [-0.0, 2.19, 10.48], [0.0, 0.54, 10.48], [0.0, 4.37, 12.04], [0.0, 2.72, 12.04], [-1.34, 2.18, 12.81], [1.34, 4.9, 12.81], [-1.34, 4.37, 14.37], [-1.34, 2.72, 14.37], [0.0, 2.18, 15.14], [0.0, 0.53, 15.14], [0.0, 4.37, 16.69], [0.0, 2.72, 16.69], [-1.34, 2.18, 17.47], [1.34, 4.9, 17.47], [-1.35, 4.36, 19.03], [-1.35, 2.71, 19.03], [-2.69, 2.17, 19.8], [-0.02, 4.9, 19.79], [-0.01, 4.34, 21.38], [0.0, 2.69, 21.36], [-1.32, 2.06, 22.05], [1.32, 4.85, 22.02], [-2.57, 2.82, 35.76], [-4.93, 4.09, 35.87], [-2.39, 5.66, 35.83], [-0.19, 4.27, 35.83], [-4.11, 5.5, 33.6], [-1.85, 4.08, 33.52], [0.61, 5.52, 33.56], [-1.63, 6.96, 33.56], [-1.11, 5.31, 31.28], [-3.35, 6.77, 31.28], [-3.57, 3.86, 31.28], [-1.33, 2.4, 31.29], [-5.27, 3.65, 29.0], [-3.03, 2.2, 29.0], [-0.57, 3.65, 29.0], [-2.81, 5.1, 29.01], [-2.29, 3.5, 26.66], [-4.55, 4.88, 26.78], [-2.09, 6.32, 26.76], [0.17, 4.92, 26.71], [-3.85, 5.99, 24.52], [-1.43, 4.8, 24.13], [-1.66, 1.83, 24.57], [-4.13, 3.18, 24.58], [-11.54, 8.64, 35.76], [-0.45, 1.18, 35.87], [-11.35, 11.48, 35.83], [-9.15, 10.09, 35.83], [0.37, 2.59, 33.6], [-10.81, 9.9, 33.52], [-8.35, 11.34, 33.56], [-10.6, 12.78, 33.56], [-10.07, 11.14, 31.28], [1.13, 3.86, 31.28], [-12.54, 9.69, 31.28], [-10.3, 8.22, 31.29], [-0.79, 0.74, 29.0], [-12.0, 8.02, 29.0], [-9.53, 9.47, 29.0], [-11.77, 10.92, 29.01], [-11.22, 9.27, 26.63], [-0.03, 2.02, 26.75], [-11.02, 12.26, 26.72], [-8.78, 10.71, 26.76], [0.71, 3.32, 24.52], [-10.43, 10.87, 24.52], [-10.68, 7.54, 24.56], [-12.76, 9.29, 24.13], [-7.05, 5.73, 35.76], [-9.41, 7.0, 35.87], [-6.87, 8.57, 35.83], [-4.67, 7.18, 35.83], [-8.59, 8.41, 33.6], [-6.33, 6.99, 33.52], [-3.87, 8.43, 33.56], [-6.12, 9.87, 33.56], [-5.59, 8.22, 31.28], [-7.83, 9.68, 31.28], [-8.06, 6.77, 31.28], [-5.82, 5.31, 31.29], [-9.75, 6.56, 29.0], [-7.52, 5.11, 29.0], [-5.05, 6.56, 29.0], [-7.29, 8.01, 29.01], [-6.77, 6.31, 26.72], [-8.96, 7.85, 26.72], [-6.54, 9.26, 26.74], [-4.3, 7.78, 26.69], [-8.31, 9.06, 24.2], [-5.99, 7.64, 24.49], [-6.34, 4.56, 24.12], [-8.47, 6.2, 24.57]], "largest_force_eV_per_A": 0.052}, "run_times": ["structure search with the learned potential PET-MAD and D3 (268 atoms): 483 s on 16 vCPUs (Intel Xeon).", "r²SCAN+rVV10 potentials and edges of a bulk crystal in our DFT code (4 atoms): 3 s on 16 vCPUs (AMD EPYC).", "HSE06 band edges of a bulk crystal in our DFT code (4 atoms): 4 s on 16 vCPUs (AMD EPYC).", "r²SCAN+rVV10 relaxation of a slab in our DFT code, 3 runs (72 to 268 atoms): 78 to 1,486 s each on 16 vCPUs (AMD EPYC, Intel Xeon).", "r²SCAN+rVV10 single point of a slab in our DFT code, 3 runs (72 to 268 atoms): 27 to 231 s each on 16 vCPUs (AMD EPYC, Intel Xeon)."]}